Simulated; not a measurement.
{"film": "amorphous In–Ga oxide (In:Ga = 3:1)", "defect": "two H in an oxygen vacancy", "series": "Pairs of H in oxygen vacancies in amorphous In–Ga oxide (In:Ga = 3:1), from site to site", "method": "Plane-wave PAW DFT in our DFT code, at the one k-point (¼, ¼, ¼) and at the film's own fixed lattice. r²SCAN found the structures, with the middle of a smooth cutoff at 330 eV in the searches and then at 540 eV. HSE06, DD-PBE0 and HISS are single points at those structures, at 510 eV. DD-PBE0 has 1/ε∞ = 0.255 of exact exchange, by the film's calculated ε∞, and HISS is a double range-separated hybrid. An even number of electrons was relaxed without spin, and then tested for a lower magnetic state in r²SCAN, but in the hybrids only at saddles with a narrow gap. \"HSE06, relaxed\" is no single point, but has each structure converged again in HSE06. At each charge DFT relaxed starting structures about the site, and for a full shell that stayed there a learned potential proposed more. The lowest form at the site was taken, which needn't be the lowest in the cell. Where hops were searched, it then settled, step by step, into any lower minimum that it reaches with its electrons kept, either over less than 0.2 eV or, if that minimum is no hop away, by a way no higher than its lowest hop. Values are for the settled form unless they say otherwise. At charge 0 only forms with both H on metals were searched, and others may lie lower. At +2, which was searched less widely, the pair is H₂, or one H on metal with a hydroxyl near it. A hop moves an O or H by over 1.5 Å to another site, or changes what an H is bonded to. It keeps any trapped electrons at every minimum and saddle on its way, and in r²SCAN has a barrier back of at least 0.15 eV. Its barrier is r²SCAN's highest saddle over the start, with no zero-point energy or correction for images. Where it has several, those within 0.1 eV of that one were tested too, and some lower ones, as where its prefactor is large. Its rate adds the waiting time over any of them that lengthens the wait by a quarter or more in some method. An untested one may still be the slowest. A rate is along that one way, and counts no time in any minimum but the start. A hop's end may fall further. A single hop may be undone, so these aren't the activation energies of diffusion. Climbing-image nudged elastic bands (NEBs) ran towards the likeliest neighbouring minima. A saddle was sought at each hump, and any that converged was relaxed down both sides, until saddles, or NEBs with no hump, joined the two ends, or a few rounds had run. The lowest hops found are given, with each sort of end in turn. Rates are from harmonic transition-state theory with quantum modes and no thermal expansion, times Skodje and Truhlar's tunnelling factor for a parabolic barrier. A prefactor is one saddle's rate divided by exp(−barrier/kT), so it includes the zero-point energy, which the barrier leaves out. Every method's rate has r²SCAN's prefactor, in which any other mode within 15 cm⁻¹ of zero counts as 15. The modes are the whole cell's, at the lower cutoff. Structures and charges are r²SCAN's. In, Ga and Zn count as bonded to O within 2.65, 2.35 and 2.5 Å, and to H within 2.45, 2.2 and 2.25. A bond to O is broken or made if it passes that by 0.15 Å on both sides. Coordinates are in Å from the O, the vacant site, the H or the middle of two H.", "film's_making": "The film is modelled by 8 cubic, periodic and stoichiometric cells of 180 atoms, with no surface and no hydrogen of their own. A learned potential cooled each from a melt, at 10 K/ps from 1,900 to 700 K, at no pressure. r²SCAN relaxed the cells to zero pressure, though a cube keeps a shear stress of about 1 GPa, and aged them: it put a vacancy (neutral, and +2) or a proton at each O, or a hydride beside each metal atom, relaxed, undid that and relaxed again, and kept any form that was over 0.04 eV lower with no O–O or metal–metal bond. A wider search can still find lower ones. A sputtered or ALD film isn't made so, and its structure may differ.", "known_errors": "At 34 sites r²SCAN's search was repeated with twice the effort and another seed. Of their 50 lowest barriers, 37 stayed within 0.05 eV. The rest moved by a median of 24%, and three several-fold, mostly as the defect began in another form. At the full cutoff and with opposite finite differences, 12 hops' r²SCAN prefactors moved by 0.08 of a decade (root mean square; 20%), but the harmonic approximation itself wasn't tested. Converged again in cells eight times as large, in r²SCAN at the lower cutoff, 61 barriers moved by 0.10 eV (root mean square; 12% of their mean), and most where the defect rearranges the film widely. Nine more had saddles whose filled level lay over r²SCAN's conduction edge or within 0.3 eV of it, and at least four of those ionised. Even with their electrons kept at the defect, the nine fell by 25% on average (17% in HSE06 at those structures), and two by over 75%. At the same structures, 31 r²SCAN barriers differed in VASP by 0.05 eV (root mean square; 6%). Against the RPA at the same structures, 36 barriers of defects with H were on average 12% lower in r²SCAN, and 7 to 8% in HSE06 and DD-PBE0, while HISS's scattered by 12%. For 24 of bare vacancies, the root mean square difference was 5% in HSE06 and DD-PBE0, 10% in r²SCAN and 14% in HISS.", "lab_check": "We found no measured barrier or rate that is known to be this defect's, so these values are unchecked. Models of films' anneals and transistors' drift that were built on like calculations have missed their tests against measurements.", "cell": {"atoms": "In54 Ga18 O108", "side_Å": 13.26, "film's_density_g/cm³": 6.51}, "site": "cell 7, site 149 (In2Ga2), an O that was chosen at random, apart from its cell's others", "charges": [{"charge": "0", "start": {"vacant_O_site_in_the_perfect_film": {"its_metals_(and_how_many_O_each_has)": "Ga at 1.84 Å (4 O), Ga at 1.98 Å (5 O), In at 2.24 Å (6 O), In at 2.43 Å (6 O)", "Bader_charge_e": -1.31, "electron's_potential_energy_over_the_mean_at_O_eV": -0.29}, "hydrogen_is": "two H on metals", "hydrogen": [{"nearest_O_Å": 2.276, "its_metals": "Ga at 1.53 Å (3 O), In at 2.45 Å (5 O)", "other_H_Å": 2.305, "Bader_charge_e": -0.37}, {"nearest_O_Å": 2.614, "its_metals": "Ga at 1.55 Å (3 O), In at 2.41 Å (5 O)", "other_H_Å": 2.305, "Bader_charge_e": -0.43}]}, "search": "31 relaxations at neighbouring places, 11 NEBs and 19 saddles", "ionising": "It can give electrons to the conduction band, as it becomes one H on metal and a hydroxyl. In r²SCAN the lowest such way found has its top 0.61 eV over the start. That is only an upper bound, and has no rate, since the band lies well over its true edge at this k-point. That way is lower than any hop that was found at this charge, so in r²SCAN it would probably ionise first.", "hops": [{"hop": "H moves among the metals", "saddles_on_the_way": 1, "H_moves_Å": [1.98, 0.12], "film's_change": {"furthest_move": "O by 0.62 Å", "move_over_0.5_Å": "2 O and 1 Ga", "bonds_made": "1 Ga–O"}, "saddle": {"its_unstable_mode_moves_most": "H", "hydrogen": [{"nearest_O_Å": 2.108, "its_metals": "Ga at 1.69 Å (4 O), In at 2.09 Å (5 O)", "other_H_Å": 2.552, "Bader_charge_e": -0.45}, {"nearest_O_Å": 2.554, "its_metals": "Ga at 1.56 Å (3 O), In at 2.43 Å (5 O)", "other_H_Å": 2.552, "Bader_charge_e": -0.44}], "atoms_within_3.5_Å_of_the_moving_H_xyz": "H 0.00 0.00 0.00; Ga 0.08 -1.27 1.12; In -1.75 1.10 0.26; O 0.15 2.09 0.23; O 0.51 -1.97 -0.76; O -1.64 -0.45 1.72; Ga 0.39 -0.75 -2.27; H -2.08 -0.75 -1.28; In 1.58 1.48 1.70; O 1.47 -0.58 2.26; O 1.98 0.14 -2.69; O -2.35 1.88 -1.57", "imaginary_wavenumber_cm⁻¹": 114}, "end": {"hydrogen_is": "two H on metals", "hydrogen": [{"nearest_O_Å": 2.245, "its_metals": "Ga at 1.64 Å (4 O), In at 1.95 Å (6 O)", "other_H_Å": 3.696, "Bader_charge_e": -0.42}, {"nearest_O_Å": 2.563, "its_metals": "Ga at 1.57 Å (3 O), In at 2.42 Å (5 O)", "other_H_Å": 3.696, "Bader_charge_e": -0.45}]}, "end_over_the_start_eV": {"r²SCAN": 0.91, "HSE06": 0.89, "DD-PBE0": 0.9, "HISS": 1.0, "HSE06, relaxed": 0.9}, "barrier_eV": {"r²SCAN": 1.15, "HSE06": 1.1, "DD-PBE0": 1.12, "HISS": 1.23, "HSE06, relaxed": 1.11}, "barrier's_range_across_methods": {"eV": 0.12, "percent_of_their_mean": 11}, "zero-point_change_eV": -0.04, "rates": {"100 °C": {"prefactor_THz": 6.3, "log10_of_the_rate_per_second": {"r²SCAN": -2.7, "HSE06": -2.1, "DD-PBE0": -2.3, "HISS": -3.8, "HSE06, relaxed": -2.2}, "range_in_decades": 1.6, "H's_rate_over_D's": 1.3}, "250 °C": {"prefactor_THz": 4.9, "log10_of_the_rate_per_second": {"r²SCAN": 1.6, "HSE06": 2.1, "DD-PBE0": 1.9, "HISS": 0.9, "HSE06, relaxed": 2.0}, "range_in_decades": 1.2, "H's_rate_over_D's": 1.2}, "400 °C": {"prefactor_THz": 4.3, "log10_of_the_rate_per_second": {"r²SCAN": 4.0, "HSE06": 4.4, "DD-PBE0": 4.3, "HISS": 3.5, "HSE06, relaxed": 4.3}, "range_in_decades": 0.9, "H's_rate_over_D's": 1.2}}}, {"hop": "from two H on metals to one H on metal and a hydroxyl", "saddles_on_the_way": 1, "H_moves_Å": [0.51, 2.73], "film's_change": {"furthest_move": "In by 1.13 Å", "move_over_0.5_Å": "4 In and 3 O", "bonds_broken": "9 In–O and 2 Ga–O", "bonds_made": "7 In–O and 1 Ga–O"}, "saddle": {"its_unstable_mode_moves_most": "H", "hydrogen": [{"nearest_O_Å": 2.356, "its_metals": "Ga at 1.75 Å (3 O)", "other_H_Å": 0.84, "Bader_charge_e": -0.19}, {"nearest_O_Å": 2.435, "its_metals": "Ga at 2.08 Å (3 O)", "other_H_Å": 0.84, "Bader_charge_e": 0.06}], "atoms_within_3.5_Å_of_the_moving_H_xyz": "H 0.00 0.00 0.00; H 0.71 0.44 0.05; Ga 1.43 0.10 -1.50; Ga -1.81 -1.41 0.23; O 1.41 -1.55 1.24; In -0.94 1.51 1.77; O 0.07 0.52 -2.59; O -1.38 2.34 -0.08; In -1.94 1.18 -1.74; O 1.75 -1.74 -1.48; O 1.11 2.16 1.61; O -1.06 -2.80 -0.80; O -0.58 -0.02 3.22; Ga 1.03 -1.03 2.94; O 3.03 0.94 -1.41", "imaginary_wavenumber_cm⁻¹": 398}, "end": {"hydrogen_is": "one H on metal and a hydroxyl", "hydrogen": [{"nearest_O_Å": 2.4, "its_metals": "Ga at 1.56 Å (3 O)", "other_H_Å": 1.445, "Bader_charge_e": -0.43}, {"nearest_O_Å": 0.984, "next_O_Å": 2.56, "between_those_O_Å": 2.99, "nearest_O's_metals": "Ga at 1.86 Å (4 O), In at 2.30 Å (6 O)", "other_H_Å": 1.445, "Bader_charge_e": 0.57}], "trapped_electrons": {"of_the_highest_filled_level": "Ga with 3 O has 30% (and gains 0.85 e), In with 5 O has 7% (and gains 0.18 e)", "closest_of_those_metals": "Ga–In at 2.99 Å, against 3.48 in the perfect film"}}, "end_over_the_start_eV": {"r²SCAN": -0.42, "HSE06": -0.44, "DD-PBE0": -0.42, "HISS": -0.18, "HSE06, relaxed": -0.48}, "barrier_eV": {"r²SCAN": 1.51, "HSE06": 1.66, "DD-PBE0": 1.7, "HISS": 2.07, "HSE06, relaxed": 1.64}, "barrier's_range_across_methods": {"eV": 0.55, "percent_of_their_mean": 32}, "zero-point_change_eV": -0.07, "rates": {"100 °C": {"prefactor_THz": 200.0, "log10_of_the_rate_per_second": {"HSE06": -8.2, "DD-PBE0": -8.6, "HISS": -13.6, "HSE06, relaxed": -7.8}, "range_in_decades": 5.8, "H's_rate_over_D's": 1.3}, "250 °C": {"prefactor_THz": 150.0, "log10_of_the_rate_per_second": {"HSE06": -1.8, "DD-PBE0": -2.1, "HISS": -5.7, "HSE06, relaxed": -1.6}, "range_in_decades": 4.1, "H's_rate_over_D's": 1.3}, "400 °C": {"prefactor_THz": 140.0, "log10_of_the_rate_per_second": {"HSE06": 1.7, "DD-PBE0": 1.5, "HISS": -1.3, "HSE06, relaxed": 1.9}, "range_in_decades": 3.2, "H's_rate_over_D's": 1.3}}, "notes": ["At the saddle, in r²SCAN, the highest filled level lies over the conduction edge or within 0.3 eV of it, so in a larger cell the band may take its electrons.", "At the end, in r²SCAN, the highest filled level lies over the conduction edge or within 0.3 eV of it, so in a larger cell the band may take its electrons."]}]}], "note_on_the_runs": "A run of rough relaxations has up to four, with the time of all and the steps of the longest.", "run_times": ["rough r²SCAN relaxations of a search, in our DFT code, 8 runs (181 atoms): 260 to 1,041 s each on 8 vCPUs (AMD EPYC, Intel Xeon).", "rough r²SCAN bands, with their saddles and descents, in our DFT code, 11 runs (181 atoms): 422 to 2,356 s each on 8 vCPUs (AMD EPYC, Intel Xeon).", "r²SCAN saddle search and single point, in our DFT code, 3 runs (181 atoms): 305 to 776 s each on 8 vCPUs (AMD EPYC, Intel Xeon).", "single points in HSE06, DD-PBE0, HISS, with the search for lower states, in our DFT code, 4 runs (181 atoms): 46 to 108 s each on one H100.", "HSE06 saddle search and single point, in our DFT code, 2 runs (181 atoms): 32 to 36 s each on one H100.", "r²SCAN relaxation and single point, in our DFT code, 2 runs (181 atoms): 276 to 692 s each on 8 vCPUs (AMD EPYC, Intel Xeon).", "HSE06 relaxation and single point, in our DFT code, 2 runs (181 atoms): 24 to 32 s each on one H100.", "the whole cell's rough r²SCAN force constants, by finite differences, in our DFT code, 3 runs (181 atoms): 224 to 250 s each on one H100."]}